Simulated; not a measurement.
{"formula": "Ti10Sn6B", "space_group": "P-31m", "property": "Bader charges", "method": {"name": "r²SCAN, with Bader's analysis of the density", "program": "our DFT code", "known_error": "In our tests on over 100 crystals, our DFT code's and VASP's mean charges of an element differed by 0.01 e in the median, and by about 0.3 e at most, in perchlorates, where our DFT code's match a calculation with all the electrons."}, "notes": ["Sites are numbered by element in the order of the structure's list, and are given only where an element's atoms differ by 0.05 e or more.", "A Bader charge is not an oxidation state: in a salt it's usually smaller, and in an alloy it also counts how the atoms share the space.", "Our own script averages the atoms' charges, and gives any maximum of the density on a bond between two like atoms of a non-metal or metalloid to those atoms.", "Electrons between the atoms, as in an electride, count as an atom's unless the density has a maximum there.", "The values leave out spin–orbit coupling."], "caution": "The crystal's structure or ground state is in some doubt; see the notes after the results.", "values": {"mean_charges_e": {"Ti": 1.13, "Sn": -1.54, "B": -2.02}, "charges_of_unlike_sites_e": {"Ti1": 1.0, "Ti2": 1.0, "Ti3": 1.21}, "mean_basin_volumes_Å3": {"Ti": 12.3, "Sn": 27.7, "B": 16.6}}, "structure": {"cell": {"a": 8.039, "c": 5.466}, "sites": [["Ti", "2c", "1/3", "2/3", 0], ["Ti", "2d", "1/3", "2/3", 0.5], ["Ti", "6k", 0.2316, 0, 0.2392], ["Sn", "6k", 0.3965, 0, 0.7478], ["B", "1a", 0, 0, 0]], "relaxed_in": "r²SCAN", "starting_structure": "a guess, made by putting other elements into another crystal's structure, and relaxing or resizing it with learned potentials"}, "ground_state": {"method": "r²SCAN", "program": "our DFT code", "energy_above_hull_meV_per_atom": 0, "magnetic_order": "antiferromagnetic"}, "notes_on_the_results": {"notes": ["The remaining notes are on the crystal's structure and ground state.", "Only some starts reach its moments, and DFT often gives such a metal moments that the real one lacks, so this one's may not be real."]}, "run_times": {"this_property": ["Our DFT code, r²SCAN single point with Bader charges (34 atoms, 180 k-points, spin-polarised): 1.9 min on 16 vCPUs (AMD EPYC)."]}}